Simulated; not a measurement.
{"material": "P6₃/mmc BN(0001) on Fm-3m NiO(100)", "family": "junctions of semiconductors and insulators", "design": {"substrate": "NiO", "film": "BN", "fit": 1}, "method": "One abrupt interface between two stoichiometric slabs in vacuum, at 0 K, with the film strained to the substrate. Indices are on the axes of each space group's standard setting. Each crystal was relaxed beforehand in r²SCAN+rVV10 in VASP. The learned potential PET-MAD ranked its faces and endings, and with D3 chose the arrangement, and but for magnetic metals and some other magnets set the film's thinning and inner displacements and each slab's far face, which DFT holds as they are. r²SCAN+rVV10 in our DFT code (PAW, 480 eV, dipole correction) relaxed up to 6 Å on each side of the interface, and the same atoms of each slab alone, for up to three pairs of endings. The values are those of the pair with the highest work of separation less the cost of its two cuts, which is the potential's less what the bare slabs gain in DFT. Band edges are those of the unstrained bulk crystals in HSE06, plus any spin–orbit shift from r²SCAN in VASP, lined up by the atoms' potentials in each slab's middle, and followed to the interface along any field there.", "check_against_measurements": {"summary": "The valence offsets were compared with published measurements on 103 pairs, whatever face was measured, and the conduction offsets on 40, many of them derived from measured gaps. They were 0.91 and 0.93 eV off (root mean square). Half of the valence offsets were within 0.38 eV, but 19 missed by over 1 eV, and the worst by 3.9 eV. Sorted afterwards, those with a face that is said to be made neutral by a partly filled plane, or with a warning of a field, did no better than predicting no change, and those with a gap of over 6 eV were about 1.2 eV off. The work and the dipole are unchecked. About a fifth of the library was added after this comparison: most of its magnets, ordered alloys and semimetals, every crystal of over 24 atoms, and those with Pr, Nd or a noble gas.", "properties": {"valence offset": {"bar": "missed, with a mean error in a change of 0.92 eV, against a bar of 0.35 and 1.76 for predicting no change", "least_change_taken_as_resolved": "0.95 eV"}, "conduction offset": {"bar": "missed, with a mean error in a change of 0.70 eV, against a bar of 0.35 and 1.42 for predicting no change", "least_change_taken_as_resolved": "0.95 eV"}}}, "known_limit": "Our DFT code often warns that a k-mesh, which is shifted off Γ, lacks the crystal's symmetry. For 107 bulk crystals with that warning, the HSE06 gaps were within 0.1 eV of VASP's. Its effect on the slabs is untested.", "warnings": ["HSE06 can miss a magnet's gap by over 1 eV. It makes those of iron(III)'s and chromium(III)'s oxides too wide, and those of manganese(II)'s compounds too narrow.", "Nothing tests how far the two crystals would react in time, or whether this interface could be grown. Other faces, endings or oxygen contents can give very different values."], "substrate": {"formula": "NiO", "space_group": "Fm-3m", "lattice_lengths_A": [4.149, 4.149, 4.149], "face": "(100)", "cells_in_the_ending": 1, "outer_planes_before_relaxing": "Ni₂O₂, Ni₂O₂ at 2.1 Å", "on_the_relaxed_bare_face": "each element's outermost atom lies at a depth of 0.0 Å for O and 0.0 Å for Ni", "space_group_note": "The group is that without the spins. The cell was relaxed in a magnetic order of lower symmetry.", "hse06_gap_eV": 4.63, "r2scan_rvv10_gap_without_spin_orbit_coupling_eV": 2.4, "spin_orbit_coupling_included": false, "bare_ionisation_energy_eV": 6.06, "bare_electron_affinity_eV": 1.44}, "film": {"formula": "BN", "space_group": "P6_3/mmc", "lattice_lengths_A": [2.502, 2.502, 6.471], "face": "(0001)", "cells_in_the_ending": 1, "outer_planes_before_relaxing": "BN, BN at 3.2 Å", "on_the_relaxed_bare_face": "each element's outermost atom lies at a depth of 0.0 Å for N and 0.0 Å for B", "note": "The lattice lengths are the unstrained crystal's, and the bare levels the strained film's.", "hse06_gap_eV": 5.52, "r2scan_rvv10_gap_without_spin_orbit_coupling_eV": 4.72, "spin_orbit_coupling_included": false, "bare_ionisation_energy_eV": 6.32, "bare_electron_affinity_eV": 0.8}, "fit": "10 cells of BN(0001) on 3 of NiO(100), with [5-4-10] along [01-3], in 51.6 Å² and 228 atoms; the film is strained by −0.5% and −4.3% in the plane and −1.5% along its normal", "values": {"valence_offset_eV": -0.95, "conduction_offset_eV": -0.06, "work_of_separation_J_per_m2": 0.61, "shortest_distance_across_A": 2.57, "interface_dipole_eV": -0.69, "alignment": "between types I and II, as the two conduction edges are nearly level"}, "standard_errors": {}, "definitions": {"valence_offset_eV": "The film's valence edge less the substrate's.", "conduction_offset_eV": "The film's conduction edge less the substrate's.", "work_of_separation_J_per_m2": "The energy to part the interface into two relaxed slabs, with the film still strained.", "shortest_distance_across_A": "The shortest distance between an atom of the substrate and one of the film.", "interface_dipole_eV": "How far joining raises the film's levels against the substrate's, from where a common vacuum level puts them."}, "search": ["the learned potential PET-MAD, with D3's dispersion, relaxed 32 placings, and has a work of separation of 0.45 J/m² for this one", "NiO ends, before relaxing and in one cell of its face, in Ni₂O₂, Ni₂O₂ at 2.1 Å", "BN ends, before relaxing and in one cell of its face, in BN, BN at 3.2 Å", "the potential has no spin, and was given Mg in place of Ni"], "other_endings": [], "bonding": "shortest distance across 2.57 Å (N–Ni, the film's atom first); contacts within 1.17 times their covalent radii and 0.7 Å of both atoms' shortest: none", "magnetism": ["bulk NiO is antiferromagnetic, with 1.6 µB on Ni, which came lowest from 3 collinear starts in VASP's r²SCAN before it was relaxed, by 170 meV for each magnetic atom; longer and non-collinear orders weren't tried, and the real crystal's may differ", "in our DFT code's spheres, which differ from VASP's, its magnetic atoms nearest the interface have 1.5 to 1.6 µB on Ni, against 1.6 µB on Ni at the bare face; inside the slab they have 1.6 µB on Ni", "NiO's cells are counted as magnetic ones, and its slab's moments needn't cancel", "with spins started as in the bulk, the joined cell has 0.0 µB, and its parts 0.0"], "moments_of_the_structures_atoms_bohr_magnetons": [1.56, 0.06, -1.56, -0.06, 1.58, -0.03, -1.58, 0.03, 1.56, -0.0, -1.57, 0.0, 1.57, -0.0, -1.57, 0.0, 1.57, -0.0, -1.57, 0.0, 1.57, 0.0, -1.57, -0.0, 1.56, -0.0, -1.56, 0.01, 1.57, 0.04, -1.57, -0.03, 1.56, -0.05, -1.56, 0.06, 1.56, 0.06, -1.56, -0.06, 1.58, -0.03, -1.58, 0.03, 1.56, -0.0, -1.57, 0.0, 1.57, -0.0, -1.57, 0.0, 1.57, -0.0, -1.57, 0.0, 1.57, 0.0, -1.57, -0.0, 1.56, -0.0, -1.56, 0.0, 1.57, 0.03, -1.57, -0.03, 1.54, -0.06, -1.55, 0.05, 1.56, 0.06, -1.56, -0.06, 1.58, -0.03, -1.58, 0.03, 1.56, -0.0, -1.57, 0.0, 1.57, -0.0, -1.57, 0.0, 1.57, -0.0, -1.57, 0.0, 1.57, 0.0, -1.57, -0.0, 1.56, -0.0, -1.56, 0.0, 1.57, 0.03, -1.57, -0.04, 1.57, -0.06, -1.54, 0.06, 0.0, 0.0, 0.0, 0.0, -0.0, 0.0, 0.0, -0.0, 0.0, -0.0, 0.0, -0.01, -0.0, -0.0, -0.0, 0.0, 0.0, 0.0, 0.0, 0.0, -0.0, 0.0, 0.0, 0.01, -0.0, 0.0, 0.0, 0.0, 0.0, 0.0, 0.0, -0.0, -0.0, 0.0, 0.0, -0.0, -0.0, -0.0, -0.0, -0.0, 0.0, -0.0, -0.0, 0.0, -0.0, 0.0, -0.0, 0.01, -0.0, 0.0, -0.0, -0.0, -0.0, -0.0, 0.0, -0.0, 0.0, -0.0, -0.0, -0.01, -0.0, -0.0, 0.0, 0.0, 0.0, -0.0, 0.0, 0.0, 0.0, -0.0, 0.0, -0.0, 0.0, 0.0, 0.0, -0.0, -0.0, -0.0, -0.0, -0.0, 0.0, -0.0, -0.0, -0.01, 0.0, -0.0, -0.0, -0.0, -0.0, -0.0, 0.0, 0.0, 0.0, -0.0, -0.0, 0.0, 0.0, -0.0, 0.0, 0.0, 0.0, 0.0, -0.0, 0.0, -0.0, 0.0, 0.0, 0.0, 0.0, 0.0, -0.0, -0.0, -0.0, 0.0, -0.0, -0.0, 0.0, 0.0, -0.0, 0.0], "structure": {"cell_A": [[2.936, 5.862, 0.0], [-5.873, 5.862, 0.0], [0.0, 0.0, 50.4]], "symbols": "Ni O Ni O Ni O Ni O Ni O Ni O Ni O Ni O Ni O Ni O Ni O Ni O Ni O Ni O Ni O Ni O Ni O Ni O Ni O Ni O Ni O Ni O Ni O Ni O Ni O Ni O Ni O Ni O Ni O Ni O Ni O Ni O Ni O Ni O Ni O Ni O Ni O Ni O Ni O Ni O Ni O Ni O Ni O Ni O Ni O Ni O Ni O Ni O Ni O Ni O Ni O Ni O Ni O Ni O B N B N B N B N B N B N B N B N B N B N B N B N B N B N B N B N B N B N B N B N B N B N B N B N B N B N B N B N B N B N B N B N B N B N B N B N B N B N B N B N B N B N B N B N B N B N B N B N B N B N B N B N B N B N B N B N B N B N B N B N", "substrate_atoms": 108, "positions_from_the_learned_potential_A": [[-2.94, 11.7, 7.2], [-1.47, 7.3, 7.18], [-2.94, 8.77, 7.2], [-1.47, 10.24, 7.18], [-1.47, 7.3, 9.29], [-2.94, 8.77, 9.32], [-1.47, 10.23, 9.29], [-2.94, 11.7, 9.31], [-2.94, 8.77, 11.4], [-1.47, 10.23, 11.42], [-2.94, 11.7, 11.4], [-1.47, 7.3, 11.42], [-1.47, 10.23, 13.51], [-2.94, 11.7, 13.51], [-1.47, 7.3, 13.51], [-2.94, 8.77, 13.51], [-2.94, 11.7, 15.58], [-1.47, 7.31, 15.58], [-2.94, 8.77, 15.58], [-1.47, 10.24, 15.58], [-1.47, 7.31, 17.66], [-2.94, 8.78, 17.66], [-1.47, 10.24, 17.66], [-2.94, 11.71, 17.66], [-2.93, 8.78, 19.77], [-1.47, 10.24, 19.74], [-2.93, 11.71, 19.77], [-1.47, 7.31, 19.75], [-1.47, 10.24, 21.87], [-2.93, 11.71, 21.84], [-1.47, 7.31, 21.87], [-2.93, 8.78, 21.85], [-2.93, 5.85, 23.97], [-1.46, 7.31, 23.95], [-2.93, 8.77, 23.99], [-1.46, 10.25, 23.97], [-0.0, 5.84, 7.2], [-4.41, 7.3, 7.18], [-0.0, 2.91, 7.2], [1.47, 4.37, 7.18], [-4.41, 7.3, 9.29], [-0.0, 2.91, 9.32], [1.47, 4.37, 9.29], [-0.0, 5.84, 9.31], [-0.0, 2.91, 11.4], [1.47, 4.37, 11.42], [-0.0, 5.84, 11.4], [-4.41, 7.3, 11.42], [1.47, 4.37, 13.51], [0.0, 5.84, 13.51], [-4.4, 7.3, 13.51], [0.0, 2.91, 13.51], [0.0, 5.84, 15.58], [-4.4, 7.31, 15.58], [0.0, 2.91, 15.58], [1.47, 4.38, 15.58], [-4.4, 7.31, 17.66], [0.0, 2.92, 17.66], [1.47, 4.38, 17.66], [0.0, 5.85, 17.66], [0.0, 2.91, 19.77], [1.47, 4.38, 19.75], [0.0, 5.85, 19.77], [-4.4, 7.31, 19.74], [1.47, 4.38, 21.87], [0.0, 5.85, 21.85], [-4.4, 7.31, 21.87], [0.0, 2.91, 21.85], [-2.93, 11.71, 23.95], [-4.4, 7.31, 23.97], [0.01, 2.92, 23.97], [1.47, 4.38, 23.96], [-2.94, 5.84, 7.2], [1.47, 7.3, 7.18], [-0.0, 8.77, 7.2], [-1.47, 4.37, 7.18], [1.47, 7.3, 9.29], [-0.0, 8.77, 9.32], [-1.47, 4.37, 9.29], [-2.94, 5.84, 9.31], [-0.0, 8.77, 11.4], [-1.47, 4.37, 11.42], [-2.94, 5.84, 11.4], [1.47, 7.3, 11.42], [-1.47, 4.37, 13.51], [-2.94, 5.84, 13.51], [1.47, 7.3, 13.51], [0.0, 8.77, 13.51], [-2.94, 5.84, 15.58], [1.47, 7.31, 15.58], [0.0, 8.77, 15.58], [-1.47, 4.38, 15.58], [1.47, 7.31, 17.66], [0.0, 8.78, 17.66], [-1.47, 4.38, 17.66], [-2.94, 5.85, 17.66], [0.0, 8.78, 19.77], [-1.47, 4.38, 19.74], [-2.94, 5.85, 19.77], [1.47, 7.31, 19.74], [-1.46, 4.38, 21.87], [-2.93, 5.84, 21.85], [1.47, 7.31, 21.87], [0.0, 8.78, 21.84], [0.01, 5.84, 23.99], [1.47, 7.31, 23.97], [0.0, 8.77, 23.95], [-1.47, 4.38, 23.97], [0.61, 3.19, 43.22], [-0.75, 2.79, 43.21], [-0.8, 2.83, 39.91], [0.56, 3.23, 39.92], [0.59, 3.21, 36.64], [-0.77, 2.81, 36.64], [-0.78, 2.81, 33.45], [0.58, 3.21, 33.45], [0.59, 3.2, 30.26], [-0.77, 2.81, 30.23], [-0.79, 2.82, 26.97], [0.57, 3.22, 26.75], [0.02, 5.54, 43.22], [-1.34, 5.14, 43.21], [-1.39, 5.17, 39.91], [-0.03, 5.57, 39.92], [-0.0, 5.55, 36.64], [-1.36, 5.15, 36.64], [-1.36, 5.16, 33.45], [-0.0, 5.56, 33.45], [0.01, 5.55, 30.18], [-1.35, 5.15, 30.12], [-1.37, 5.16, 26.77], [-0.01, 5.58, 26.63], [-1.15, 1.43, 43.22], [0.42, 6.89, 43.21], [0.37, 6.93, 39.91], [-1.2, 1.47, 39.92], [-1.18, 1.45, 36.64], [0.4, 6.91, 36.64], [0.4, 6.92, 33.45], [-1.18, 1.45, 33.45], [-1.17, 1.45, 30.24], [0.41, 6.91, 30.17], [0.4, 6.93, 26.87], [-1.19, 1.47, 27.08], [-2.33, 6.12, 43.22], [-3.69, 5.72, 43.21], [-3.74, 5.76, 39.91], [-2.38, 6.16, 39.92], [-2.35, 6.14, 36.64], [-3.71, 5.74, 36.64], [-3.71, 5.74, 33.45], [-2.35, 6.14, 33.45], [-2.34, 6.14, 30.13], [-3.7, 5.74, 30.18], [-3.73, 5.76, 26.96], [-2.37, 6.15, 26.7], [-0.56, 7.88, 43.22], [-1.92, 7.48, 43.21], [-1.97, 7.52, 39.91], [-0.61, 7.92, 39.92], [-0.59, 7.9, 36.64], [-1.95, 7.5, 36.64], [-1.95, 7.5, 33.45], [-0.59, 7.9, 33.45], [-0.58, 7.89, 30.13], [-1.94, 7.49, 30.11], [-1.95, 7.51, 26.7], [-0.6, 7.92, 26.85], [-1.74, 3.78, 43.22], [-3.1, 3.38, 43.21], [-3.15, 3.41, 39.91], [-1.79, 3.81, 39.92], [-1.76, 3.8, 36.64], [-3.12, 3.4, 36.64], [-3.12, 3.4, 33.45], [-1.76, 3.8, 33.45], [-1.76, 3.79, 30.16], [-3.12, 3.39, 30.12], [-3.14, 3.42, 27.0], [-1.77, 3.82, 26.99], [-2.91, 8.47, 43.22], [-4.27, 8.07, 43.21], [-4.32, 8.1, 39.91], [-2.96, 8.5, 39.92], [-2.94, 8.49, 36.64], [-4.3, 8.09, 36.64], [-4.3, 8.09, 33.45], [-2.94, 8.49, 33.45], [-2.93, 8.48, 30.2], [-4.29, 8.08, 30.26], [-4.31, 8.09, 26.8], [-2.95, 8.51, 26.64], [-4.09, 4.36, 43.22], [-2.51, 9.83, 43.21], [-2.56, 9.86, 39.91], [-4.14, 4.4, 39.92], [-4.11, 4.38, 36.64], [-2.54, 9.84, 36.64], [-2.54, 9.85, 33.45], [-4.11, 4.38, 33.45], [-4.11, 4.38, 30.18], [-2.53, 9.84, 30.23], [-2.54, 9.86, 26.88], [-4.13, 4.4, 27.05], [2.37, 4.95, 43.22], [1.01, 4.55, 43.21], [0.96, 4.59, 39.91], [2.32, 4.99, 39.92], [2.35, 4.97, 36.64], [0.99, 4.57, 36.64], [0.99, 4.57, 33.45], [2.35, 4.97, 33.45], [2.35, 4.96, 30.27], [0.99, 4.56, 30.25], [0.98, 4.58, 26.74], [2.34, 4.99, 26.9], [-4.68, 6.71, 43.22], [-0.16, 0.45, 43.21], [-0.21, 0.48, 39.91], [-4.73, 6.74, 39.92], [-4.7, 6.73, 36.64], [-0.19, 0.46, 36.64], [-0.19, 0.47, 33.45], [-4.7, 6.73, 33.45], [-4.69, 6.72, 30.25], [-0.18, 0.46, 30.29], [-0.2, 0.48, 27.04], [-4.71, 6.75, 27.02]], "relaxed_positions_A": [[-2.94, 11.7, 7.2], [-1.47, 7.3, 7.18], [-2.94, 8.77, 7.2], [-1.47, 10.24, 7.18], [-1.47, 7.3, 9.29], [-2.94, 8.77, 9.32], [-1.47, 10.23, 9.29], [-2.94, 11.7, 9.31], [-2.94, 8.77, 11.4], [-1.47, 10.23, 11.42], [-2.94, 11.7, 11.4], [-1.47, 7.3, 11.42], [-1.47, 10.23, 13.51], [-2.94, 11.7, 13.51], [-1.47, 7.3, 13.51], [-2.94, 8.77, 13.51], [-2.94, 11.7, 15.58], [-1.47, 7.31, 15.58], [-2.94, 8.77, 15.58], [-1.47, 10.24, 15.58], [-1.47, 7.31, 17.66], [-2.94, 8.78, 17.66], [-1.47, 10.24, 17.66], [-2.94, 11.71, 17.66], [-2.94, 8.79, 19.73], [-1.47, 10.25, 19.73], [-2.94, 11.72, 19.73], [-1.47, 7.32, 19.73], [-1.47, 10.26, 21.81], [-2.94, 11.73, 21.8], [-1.47, 7.33, 21.81], [-2.94, 8.8, 21.81], [-2.93, 5.88, 23.87], [-1.46, 7.35, 23.84], [-2.94, 8.81, 23.89], [-1.46, 10.28, 23.85], [-0.0, 5.84, 7.2], [-4.41, 7.3, 7.18], [-0.0, 2.91, 7.2], [1.47, 4.37, 7.18], [-4.41, 7.3, 9.29], [-0.0, 2.91, 9.32], [1.47, 4.37, 9.29], [-0.0, 5.84, 9.31], [-0.0, 2.91, 11.4], [1.47, 4.37, 11.42], [-0.0, 5.84, 11.4], [-4.41, 7.3, 11.42], [1.47, 4.37, 13.51], [0.0, 5.84, 13.51], [-4.4, 7.3, 13.51], [0.0, 2.91, 13.51], [0.0, 5.84, 15.58], [-4.4, 7.31, 15.58], [0.0, 2.91, 15.58], [1.47, 4.38, 15.58], [-4.4, 7.31, 17.66], [0.0, 2.92, 17.66], [1.47, 4.38, 17.66], [0.0, 5.85, 17.66], [0.0, 2.92, 19.73], [1.47, 4.39, 19.73], [0.0, 5.86, 19.73], [-4.4, 7.32, 19.73], [1.47, 4.4, 21.81], [0.0, 5.87, 21.82], [-4.4, 7.33, 21.81], [-0.0, 2.93, 21.81], [-2.93, 11.74, 23.84], [-4.41, 7.34, 23.85], [0.01, 2.95, 23.86], [1.48, 4.41, 23.85], [-2.94, 5.84, 7.2], [1.47, 7.3, 7.18], [-0.0, 8.77, 7.2], [-1.47, 4.37, 7.18], [1.47, 7.3, 9.29], [-0.0, 8.77, 9.32], [-1.47, 4.37, 9.29], [-2.94, 5.84, 9.31], [-0.0, 8.77, 11.4], [-1.47, 4.37, 11.42], [-2.94, 5.84, 11.4], [1.47, 7.3, 11.42], [-1.47, 4.37, 13.51], [-2.94, 5.84, 13.51], [1.47, 7.3, 13.51], [0.0, 8.77, 13.51], [-2.94, 5.84, 15.58], [1.47, 7.31, 15.58], [0.0, 8.77, 15.58], [-1.47, 4.38, 15.58], [1.47, 7.31, 17.66], [0.0, 8.78, 17.66], [-1.47, 4.38, 17.66], [-2.94, 5.85, 17.66], [0.0, 8.79, 19.73], [-1.47, 4.39, 19.73], [-2.94, 5.86, 19.73], [1.47, 7.32, 19.73], [-1.46, 4.4, 21.81], [-2.94, 5.86, 21.81], [1.47, 7.33, 21.81], [0.0, 8.8, 21.8], [0.0, 5.87, 23.89], [1.47, 7.34, 23.86], [0.0, 8.81, 23.84], [-1.47, 4.41, 23.85], [0.56, 3.23, 43.04], [-0.8, 2.83, 43.03], [-0.85, 2.87, 39.74], [0.51, 3.27, 39.74], [0.53, 3.25, 36.46], [-0.83, 2.85, 36.46], [-0.83, 2.85, 33.27], [0.53, 3.25, 33.27], [0.58, 3.2, 30.09], [-0.78, 2.8, 30.04], [-0.86, 2.86, 26.76], [0.5, 3.26, 26.61], [-0.03, 5.58, 43.04], [-1.39, 5.18, 43.03], [-1.44, 5.21, 39.74], [-0.08, 5.61, 39.74], [-0.06, 5.59, 36.46], [-1.42, 5.19, 36.46], [-1.42, 5.2, 33.27], [-0.06, 5.6, 33.27], [-0.01, 5.54, 29.98], [-1.36, 5.14, 29.89], [-1.44, 5.2, 26.52], [-0.07, 5.62, 26.45], [-1.21, 1.47, 43.04], [0.37, 6.93, 43.03], [0.32, 6.97, 39.74], [-1.26, 1.51, 39.74], [-1.23, 1.49, 36.46], [0.35, 6.95, 36.46], [0.34, 6.95, 33.27], [-1.23, 1.49, 33.27], [-1.18, 1.44, 30.05], [0.39, 6.9, 29.96], [0.33, 6.97, 26.65], [-1.26, 1.5, 26.88], [-2.38, 6.16, 43.04], [-3.74, 5.76, 43.03], [-3.79, 5.8, 39.74], [-2.43, 6.2, 39.74], [-2.41, 6.18, 36.46], [-3.77, 5.78, 36.46], [-3.77, 5.78, 33.27], [-2.41, 6.18, 33.27], [-2.36, 6.13, 29.89], [-3.72, 5.73, 29.96], [-3.79, 5.79, 26.73], [-2.44, 6.19, 26.47], [-0.62, 7.92, 43.04], [-1.98, 7.52, 43.03], [-2.03, 7.56, 39.74], [-0.67, 7.96, 39.74], [-0.64, 7.94, 36.46], [-2.0, 7.54, 36.46], [-2.0, 7.54, 33.27], [-0.64, 7.94, 33.27], [-0.6, 7.89, 29.89], [-1.96, 7.49, 29.87], [-2.02, 7.55, 26.48], [-0.66, 7.96, 26.64], [-1.79, 3.82, 43.04], [-3.15, 3.42, 43.03], [-3.2, 3.45, 39.74], [-1.84, 3.85, 39.74], [-1.82, 3.84, 36.46], [-3.18, 3.43, 36.46], [-3.18, 3.44, 33.27], [-1.82, 3.84, 33.27], [-1.77, 3.78, 29.93], [-3.13, 3.38, 29.88], [-3.2, 3.46, 26.76], [-1.84, 3.86, 26.76], [-2.97, 8.51, 43.04], [-4.33, 8.11, 43.03], [-4.38, 8.14, 39.74], [-3.02, 8.54, 39.74], [-2.99, 8.53, 36.46], [-4.35, 8.12, 36.46], [-4.35, 8.13, 33.27], [-2.99, 8.53, 33.27], [-2.94, 8.47, 29.99], [-4.3, 8.07, 30.09], [-4.38, 8.13, 26.62], [-3.01, 8.55, 26.47], [-4.14, 4.4, 43.04], [-2.57, 9.87, 43.03], [-2.62, 9.9, 39.74], [-4.19, 4.44, 39.74], [-4.17, 4.42, 36.46], [-2.59, 9.88, 36.46], [-2.59, 9.89, 33.27], [-4.17, 4.42, 33.27], [-4.12, 4.37, 29.94], [-2.54, 9.83, 30.03], [-2.61, 9.9, 26.7], [-4.19, 4.44, 26.84], [2.32, 4.99, 43.04], [0.96, 4.59, 43.03], [0.91, 4.63, 39.74], [2.27, 5.03, 39.74], [2.29, 5.01, 36.46], [0.93, 4.61, 36.46], [0.93, 4.61, 33.27], [2.29, 5.01, 33.27], [2.34, 4.95, 30.09], [0.98, 4.56, 30.09], [0.92, 4.62, 26.57], [2.27, 5.02, 26.77], [-4.73, 6.75, 43.04], [-0.22, 0.49, 43.03], [-0.27, 0.52, 39.74], [-4.78, 6.78, 39.74], [-4.75, 6.77, 36.46], [-0.24, 0.5, 36.46], [-0.24, 0.51, 33.27], [-4.76, 6.77, 33.27], [-4.7, 6.71, 30.06], [-0.19, 0.45, 30.12], [-0.26, 0.52, 26.86], [-4.77, 6.79, 26.84]], "largest_force_eV_per_A": 0.06}, "run_times": ["structure search with the learned potential PET-MAD and D3 (228 atoms): 1,089 s on 16 vCPUs (AMD EPYC).", "r²SCAN+rVV10 potentials and edges of a bulk crystal in our DFT code, 2 runs (4 atoms): 3 to 7 s each on 16 vCPUs (AMD EPYC).", "HSE06 band edges of a bulk crystal in our DFT code, 2 runs (4 atoms): 4 to 9 s each on 16 vCPUs (AMD EPYC).", "r²SCAN+rVV10 relaxation of a slab in our DFT code, 4 runs (108 to 228 atoms): 49 to 3,805 s each on 16 vCPUs (AMD EPYC, Intel Xeon).", "r²SCAN+rVV10 single point of a slab in our DFT code (228 atoms): 287 s on 60 vCPUs (AMD EPYC).", "r²SCAN+rVV10 single point of a slab in our DFT code, 2 runs (108 to 120 atoms): 35 to 306 s each on 16 vCPUs (AMD EPYC)."]}